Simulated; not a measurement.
{"material": "P6₃/mmc SrIn₂P₂(0001) on P2₁ HfZrO₄(001) [ferroelectric hafnia (100)]", "family": "junctions of semiconductors and insulators", "design": {"substrate": "HfZrO4 P2_1", "film": "SrIn2P2", "fit": 1}, "method": "One abrupt interface between two stoichiometric slabs in vacuum, at 0 K, with the film strained to the substrate. Indices are on the axes of each space group's standard setting. Each crystal was relaxed beforehand in r²SCAN+rVV10 in VASP. The learned potential PET-MAD ranked its faces and endings, and with D3 chose the arrangement, and but for magnetic metals and some other magnets set the film's thinning and inner displacements and each slab's far face, which DFT holds as they are. r²SCAN+rVV10 in our DFT code (PAW, 480 eV, dipole correction) relaxed up to 6 Å on each side of the interface, and the same atoms of each slab alone, for up to three pairs of endings. The values are those of the pair with the highest work of separation less the cost of its two cuts, which is the potential's less what the bare slabs gain in DFT. Band edges are those of the unstrained bulk crystals in HSE06, plus any spin–orbit shift from r²SCAN in VASP, lined up by the atoms' potentials in each slab's middle, and followed to the interface along any field there.", "check_against_measurements": {"summary": "The valence offsets were compared with published measurements on 103 pairs, whatever face was measured, and the conduction offsets on 40, many of them derived from measured gaps. They were 0.91 and 0.93 eV off (root mean square). Half of the valence offsets were within 0.38 eV, but 19 missed by over 1 eV, and the worst by 3.9 eV. Sorted afterwards, those with a face that is said to be made neutral by a partly filled plane, or with a warning of a field, did no better than predicting no change, and those with a gap of over 6 eV were about 1.2 eV off. The work and the dipole are unchecked. About a fifth of the library was added after this comparison: most of its magnets, ordered alloys and semimetals, every crystal of over 24 atoms, and those with Pr, Nd or a noble gas.", "properties": {"valence offset": {"bar": "missed, with a mean error in a change of 0.92 eV, against a bar of 0.35 and 1.76 for predicting no change", "least_change_taken_as_resolved": "0.95 eV"}, "conduction offset": {"bar": "missed, with a mean error in a change of 0.70 eV, against a bar of 0.35 and 1.42 for predicting no change", "least_change_taken_as_resolved": "0.95 eV"}}}, "warnings": ["Under this face, HfZrO₄'s ordered cell has planes with unlike shares of Hf and Zr, where a random alloy's are alike. So its bare levels and the values belong to this ordering and ending, and needn't be the alloy's.", "HfZrO₄ is a small ordered cell, which stands for a crystal whose mixed atoms are usually disordered. Its gap and band edges may differ from a random one's by a few tenths of an eV.", "Nothing tests how far the two crystals would react in time, or whether this interface could be grown. Other faces, endings or oxygen contents can give very different values."], "caution": "Some of these results are doubtful; see the notes after them.", "substrate": {"formula": "HfZrO4", "space_group": "P2_1", "lattice_lengths_A": [5.039, 5.06, 5.247], "face": "(001)", "cells_in_the_ending": 1, "outer_planes_before_relaxing": "O, O at 0.5 Å, Hf at 1.0 Å, Hf at 1.4 Å (the cut goes through a plane of O₂, and leaves it partly filled, with O)", "on_the_relaxed_bare_face": "each element's outermost atom lies at a depth of 0.0 Å for O, 0.9 Å for Hf and 3.5 Å for Zr", "hse06_gap_eV": 5.72, "r2scan_rvv10_gap_without_spin_orbit_coupling_eV": 4.6, "spin_orbit_coupling_included": true, "bare_ionisation_energy_eV": 8.74, "bare_electron_affinity_eV": 3.02}, "film": {"formula": "SrIn2P2", "space_group": "P6_3/mmc", "lattice_lengths_A": [4.108, 4.108, 17.88], "face": "(0001)", "cells_in_the_ending": 1, "outer_planes_before_relaxing": "In, P at 1.1 Å", "on_the_relaxed_bare_face": "each element's outermost atom lies at a depth of 0.0 Å for In, 1.6 Å for P and 3.6 Å for Sr", "note": "The lattice lengths are the unstrained crystal's, and the bare levels the strained film's.", "hse06_gap_eV": 1.0, "r2scan_rvv10_gap_without_spin_orbit_coupling_eV": 0.78, "spin_orbit_coupling_included": true, "bare_ionisation_energy_eV": 4.54, "bare_electron_affinity_eV": 3.54}, "fit": "5 cells of SrIn₂P₂(0001) on 3 of HfZrO₄(001), with [1-100] along [110], in 76.5 Å² and 219 atoms; the film is strained by +4.3% and +0.4% in the plane and −1.5% along its normal", "values": {"valence_offset_eV": 3.89, "conduction_offset_eV": -0.82, "work_of_separation_J_per_m2": 1.01, "shortest_distance_across_A": 2.19, "interface_dipole_eV": -0.31, "alignment": "straddling (type I), with the lower conduction edge in SrIn₂P₂ and the higher valence edge in SrIn₂P₂"}, "standard_errors": {"work_of_separation_J_per_m2": 0.05, "valence_offset_eV": 0.1, "conduction_offset_eV": 0.1, "interface_dipole_eV": 0.19, "shortest_distance_across_A": 0.01}, "definitions": {"valence_offset_eV": "The film's valence edge less the substrate's.", "conduction_offset_eV": "The film's conduction edge less the substrate's.", "work_of_separation_J_per_m2": "The energy to part the interface into two relaxed slabs, with the film still strained.", "shortest_distance_across_A": "The shortest distance between an atom of the substrate and one of the film.", "interface_dipole_eV": "How far joining raises the film's levels against the substrate's, from where a common vacuum level puts them.", "standard_errors": "Rough allowances for tied endings, a field in a slab, charge in r²SCAN's bands or a semimetal's gap on the k-mesh. They aren't statistical, and leave out the method's own error."}, "search": ["the learned potential PET-MAD, with D3's dispersion, relaxed 32 placings of 2 pairs of endings, and has a work of separation of 1.09 J/m² for this one", "HfZrO₄ ends, before relaxing and in one cell of its face, in O, O at 0.5 Å, Hf at 1.0 Å, Hf at 1.4 Å (the cut goes through a plane of O₂, and leaves it partly filled, with O)", "SrIn₂P₂ ends, before relaxing and in one cell of its face, in In, P at 1.1 Å", "HfZrO₄'s indices are on its ordered cell's axes, and its (001) is the (100) face of its parent ferroelectric hafnia"], "other_endings": ["in the same DFT with HfZrO₄ ending in O, O at 0.5 Å, Zr at 1.1 Å, Zr at 1.4 Å (the cut goes through a plane of O₂, and leaves it partly filled, with O), which ranks 0.10 J/m² behind: valence offset +4.10 eV, conduction offset −0.62 eV, dipole +0.08 eV and work of separation 0.91 J/m², with a bare ionisation energy of 8.56 eV for HfZrO₄ and In–O nearest across (its joined cell's furthest atom, of O, moved 0.84 Å; less sure, for a field in a slab, next to no gap in the joined cell and states deep in a bare slab's gap)", "another pair of endings ties with the first, in this ranking or in the potential's alone, so its values could have come first"], "bonding": "shortest distance across 2.19 Å (In–O, the film's atom first); contacts within 1.17 times their covalent radii and 0.7 Å of both atoms' shortest: In–O 2.6 per nm² at 2.19–2.27 Å, In–Hf 6.5 per nm² at 3.03–3.36 Å", "structure": {"cell_A": [[5.039, 5.06, 0.0], [-10.079, 5.06, 0.0], [0.0, 0.0, 60.48]], "symbols": "O O Zr Zr O O O O Hf Hf O O O O Zr Zr O O O O Hf Hf O O O O Zr Zr O O O O Hf Hf O O O O Zr Zr O O O O Hf Hf O O O O Zr Zr O O O O Hf Hf O O O O Zr Zr O O O O Hf Hf O O O O Zr Zr O O O O Hf Hf O O O O Zr Zr O O O O Hf Hf O O O O Zr Zr O O O O Hf Hf O O O O Zr Zr O O O O Hf Hf O O O O Zr Zr O O O O Hf Hf O O O O Zr Zr O O O O Hf Hf O O In P Sr P In In P Sr P In In P Sr P In In P Sr P In In P Sr P In In P Sr P In In P Sr P In In P Sr P In In P Sr P In In P Sr P In In P Sr P In In P Sr P In In P Sr P In In P Sr P In In P Sr P In", "substrate_atoms": 144, "positions_from_the_learned_potential_A": [[-5.07, 6.31, 7.24], [-7.53, 3.94, 7.42], [-1.22, 7.59, 8.2], [-8.86, 5.11, 8.35], [-2.75, 6.67, 9.05], [-5.12, 3.79, 9.32], [-0.12, 6.33, 9.85], [-7.77, 4.19, 10.17], [-3.84, 7.59, 10.78], [-6.22, 5.08, 11.09], [-2.21, 6.81, 11.67], [-4.85, 8.85, 12.08], [-4.86, 6.33, 12.4], [-7.18, 4.36, 12.88], [-1.18, 7.57, 13.41], [-8.9, 5.04, 13.74], [-2.9, 6.89, 14.27], [-5.24, 3.78, 14.82], [-0.21, 6.31, 14.99], [-7.91, 4.34, 15.51], [-3.88, 7.58, 16.03], [-6.21, 5.05, 16.37], [-2.18, 6.87, 16.89], [-4.84, 8.84, 17.42], [-4.85, 6.31, 17.59], [-7.18, 4.36, 18.13], [-1.18, 7.57, 18.66], [-8.9, 5.04, 18.99], [-2.9, 6.89, 19.52], [-5.24, 3.78, 20.06], [-0.21, 6.31, 20.23], [-7.9, 4.34, 20.76], [-3.87, 7.58, 21.28], [-6.21, 5.05, 21.62], [-2.18, 6.87, 22.14], [-4.84, 8.84, 22.69], [-4.86, 6.32, 22.92], [-7.22, 4.32, 23.39], [-1.22, 7.59, 23.92], [-8.9, 5.02, 24.28], [-2.79, 6.7, 24.91], [-5.16, 3.75, 25.22], [-0.09, 6.27, 25.61], [-7.74, 4.06, 25.97], [-3.82, 7.56, 26.62], [-6.21, 4.95, 26.88], [-2.22, 6.6, 27.58], [-4.77, 9.09, 27.82], [-0.03, 1.25, 7.24], [2.55, 3.94, 7.42], [-6.26, 7.59, 8.2], [1.22, 5.11, 8.35], [-7.79, 6.67, 9.05], [-5.12, 8.85, 9.32], [-5.16, 6.33, 9.85], [2.31, 4.19, 10.17], [1.2, 2.53, 10.78], [3.86, 5.08, 11.09], [-7.25, 6.81, 11.67], [0.19, 3.79, 12.08], [0.18, 1.27, 12.4], [2.89, 4.36, 12.88], [-6.22, 7.57, 13.41], [1.18, 5.04, 13.74], [-7.94, 6.89, 14.27], [-5.24, 8.84, 14.82], [-5.25, 6.31, 14.99], [2.17, 4.34, 15.51], [1.16, 2.52, 16.03], [3.87, 5.05, 16.37], [-7.22, 6.87, 16.89], [0.2, 3.78, 17.42], [0.19, 1.25, 17.59], [2.9, 4.36, 18.13], [-6.22, 7.57, 18.66], [1.18, 5.04, 18.99], [-7.94, 6.89, 19.52], [-5.24, 8.84, 20.06], [-5.24, 6.31, 20.23], [2.17, 4.34, 20.76], [1.16, 2.52, 21.28], [3.87, 5.05, 21.62], [-7.22, 6.87, 22.14], [0.19, 3.79, 22.65], [0.19, 1.24, 22.93], [2.88, 4.3, 23.38], [-6.25, 7.58, 23.92], [1.18, 5.02, 24.18], [-7.89, 6.81, 24.85], [-5.18, 8.79, 25.31], [-5.19, 6.26, 25.7], [2.25, 4.2, 25.97], [1.23, 2.57, 26.64], [3.8, 5.02, 26.85], [-7.63, 6.3, 27.49], [-0.32, 3.67, 27.78], [-0.03, 6.31, 7.24], [-2.49, 3.94, 7.42], [-1.22, 2.53, 8.2], [-3.82, 5.11, 8.35], [-2.75, 1.61, 9.05], [-0.08, 3.79, 9.32], [-0.12, 1.27, 9.85], [-2.73, 4.19, 10.17], [-3.84, 2.53, 10.78], [-1.18, 5.08, 11.09], [-2.21, 1.75, 11.67], [-4.85, 3.79, 12.08], [0.18, 6.33, 12.4], [-2.15, 4.36, 12.88], [-1.18, 2.51, 13.41], [-3.86, 5.04, 13.74], [-2.9, 1.83, 14.27], [-0.2, 3.78, 14.82], [-0.21, 1.25, 14.99], [-2.87, 4.34, 15.51], [-3.88, 2.52, 16.03], [-1.17, 5.05, 16.37], [-2.18, 1.8, 16.89], [-4.84, 3.78, 17.42], [0.19, 6.31, 17.59], [-2.14, 4.36, 18.13], [-1.18, 2.51, 18.66], [-3.86, 5.04, 18.99], [-2.9, 1.83, 19.52], [-0.2, 3.78, 20.06], [-0.21, 1.25, 20.23], [-2.87, 4.34, 20.76], [-3.87, 2.52, 21.28], [-1.17, 5.05, 21.62], [-2.18, 1.8, 22.14], [-4.86, 3.78, 22.65], [0.17, 6.32, 22.91], [-2.18, 4.3, 23.39], [-1.18, 2.51, 23.9], [-3.88, 5.02, 24.2], [-2.78, 1.69, 24.83], [-0.14, 3.76, 25.21], [-0.14, 1.23, 25.73], [-2.86, 4.2, 26.02], [-3.82, 2.51, 26.51], [-1.24, 5.02, 26.69], [-2.32, 1.6, 27.59], [-5.15, 3.34, 27.78], [-6.73, 4.08, 53.24], [-9.07, 4.77, 52.06], [-7.38, 6.47, 50.16], [-6.69, 4.13, 48.22], [-9.04, 4.81, 47.12], [-9.03, 4.82, 44.34], [-6.69, 4.13, 43.25], [-7.37, 6.48, 41.33], [-9.06, 4.79, 39.41], [-6.71, 4.11, 38.31], [-6.71, 4.1, 35.54], [-9.06, 4.79, 34.44], [-7.38, 6.47, 32.56], [-6.73, 4.25, 30.5], [-9.13, 4.71, 29.76], [1.33, 6.11, 53.24], [-1.01, 6.8, 52.06], [-4.36, 3.44, 50.16], [1.37, 6.15, 48.22], [-0.97, 6.84, 47.12], [-0.97, 6.84, 44.34], [1.37, 6.15, 43.25], [-4.35, 3.45, 41.33], [-0.99, 6.82, 39.41], [1.35, 6.13, 38.31], [1.35, 6.12, 35.54], [-0.99, 6.81, 34.44], [-4.34, 3.5, 32.47], [1.3, 6.23, 30.55], [-1.02, 7.06, 29.48], [-2.7, 5.1, 53.24], [-5.04, 5.79, 52.06], [-3.35, 7.49, 50.16], [-2.66, 5.14, 48.22], [-5.0, 5.82, 47.12], [-5.0, 5.83, 44.34], [-2.66, 5.14, 43.25], [-3.34, 7.49, 41.33], [-5.02, 5.8, 39.41], [-2.68, 5.12, 38.31], [-2.68, 5.11, 35.54], [-5.02, 5.8, 34.44], [-3.29, 7.46, 32.53], [-2.57, 5.1, 30.49], [-4.91, 6.06, 29.36], [-5.72, 8.13, 53.24], [2.02, 3.76, 52.06], [3.71, 5.46, 50.16], [-5.69, 8.17, 48.22], [2.05, 3.8, 47.12], [2.05, 3.8, 44.34], [-5.69, 8.18, 43.25], [3.72, 5.47, 41.33], [2.03, 3.78, 39.41], [-5.71, 8.15, 38.31], [-5.71, 8.15, 35.54], [2.03, 3.77, 34.44], [3.68, 5.5, 32.53], [-5.68, 8.14, 30.92], [2.22, 3.81, 29.37], [0.33, 2.06, 53.24], [-2.01, 2.75, 52.06], [-0.32, 4.45, 50.16], [0.36, 2.1, 48.22], [-1.98, 2.79, 47.12], [-1.98, 2.79, 44.34], [0.36, 2.11, 43.25], [-0.32, 4.46, 41.33], [-2.0, 2.77, 39.41], [0.34, 2.08, 38.31], [0.34, 2.08, 35.54], [-2.0, 2.76, 34.44], [-0.28, 4.46, 32.48], [0.43, 2.05, 30.53], [-1.84, 2.71, 29.5]], "relaxed_positions_A": [[-5.07, 6.31, 7.24], [-7.53, 3.94, 7.42], [-1.22, 7.59, 8.2], [-8.86, 5.11, 8.35], [-2.75, 6.67, 9.05], [-5.12, 3.79, 9.32], [-0.12, 6.33, 9.85], [-7.77, 4.19, 10.17], [-3.84, 7.59, 10.78], [-6.22, 5.08, 11.09], [-2.21, 6.81, 11.67], [-4.85, 8.85, 12.08], [-4.86, 6.33, 12.4], [-7.18, 4.36, 12.88], [-1.18, 7.57, 13.41], [-8.9, 5.04, 13.74], [-2.9, 6.89, 14.27], [-5.24, 3.78, 14.82], [-0.21, 6.31, 14.99], [-7.91, 4.34, 15.51], [-3.88, 7.58, 16.03], [-6.21, 5.05, 16.37], [-2.18, 6.87, 16.89], [-4.84, 8.84, 17.42], [-4.85, 6.31, 17.59], [-7.18, 4.36, 18.13], [-1.18, 7.57, 18.66], [-8.9, 5.04, 18.99], [-2.9, 6.89, 19.52], [-5.24, 3.78, 20.06], [-0.21, 6.31, 20.23], [-7.9, 4.34, 20.76], [-3.87, 7.58, 21.28], [-6.21, 5.05, 21.62], [-2.18, 6.87, 22.14], [-4.83, 8.85, 22.65], [-4.86, 6.31, 22.88], [-7.21, 4.34, 23.36], [-1.22, 7.61, 23.94], [-8.88, 5.05, 24.3], [-2.85, 6.77, 24.81], [-5.13, 3.77, 25.18], [-0.13, 6.29, 25.61], [-7.74, 4.09, 25.92], [-3.85, 7.59, 26.61], [-6.21, 5.01, 26.84], [-2.36, 6.62, 27.47], [-4.74, 9.12, 27.8], [-0.03, 1.25, 7.24], [2.55, 3.94, 7.42], [-6.26, 7.59, 8.2], [1.22, 5.11, 8.35], [-7.79, 6.67, 9.05], [-5.12, 8.85, 9.32], [-5.16, 6.33, 9.85], [2.31, 4.19, 10.17], [1.2, 2.53, 10.78], [3.86, 5.08, 11.09], [-7.25, 6.81, 11.67], [0.19, 3.79, 12.08], [0.18, 1.27, 12.4], [2.89, 4.36, 12.88], [-6.22, 7.57, 13.41], [1.18, 5.04, 13.74], [-7.94, 6.89, 14.27], [-5.24, 8.84, 14.82], [-5.25, 6.31, 14.99], [2.17, 4.34, 15.51], [1.16, 2.52, 16.03], [3.87, 5.05, 16.37], [-7.22, 6.87, 16.89], [0.2, 3.78, 17.42], [0.19, 1.25, 17.59], [2.9, 4.36, 18.13], [-6.22, 7.57, 18.66], [1.18, 5.04, 18.99], [-7.94, 6.89, 19.52], [-5.24, 8.84, 20.06], [-5.24, 6.31, 20.23], [2.17, 4.34, 20.76], [1.16, 2.52, 21.28], [3.87, 5.05, 21.62], [-7.22, 6.87, 22.14], [0.2, 3.79, 22.62], [0.18, 1.25, 22.91], [2.88, 4.32, 23.36], [-6.23, 7.58, 23.93], [1.19, 5.05, 24.2], [-7.88, 6.83, 24.83], [-5.21, 8.84, 25.27], [-5.21, 6.29, 25.63], [2.25, 4.22, 25.98], [1.23, 2.6, 26.67], [3.8, 5.03, 26.87], [-7.66, 6.29, 27.5], [-0.27, 3.57, 27.77], [-0.03, 6.31, 7.24], [-2.49, 3.94, 7.42], [-1.22, 2.53, 8.2], [-3.82, 5.11, 8.35], [-2.75, 1.61, 9.05], [-0.08, 3.79, 9.32], [-0.12, 1.27, 9.85], [-2.73, 4.19, 10.17], [-3.84, 2.53, 10.78], [-1.18, 5.08, 11.09], [-2.21, 1.75, 11.67], [-4.85, 3.79, 12.08], [0.18, 6.33, 12.4], [-2.15, 4.36, 12.88], [-1.18, 2.51, 13.41], [-3.86, 5.04, 13.74], [-2.9, 1.83, 14.27], [-0.2, 3.78, 14.82], [-0.21, 1.25, 14.99], [-2.87, 4.34, 15.51], [-3.88, 2.52, 16.03], [-1.17, 5.05, 16.37], [-2.18, 1.8, 16.89], [-4.84, 3.78, 17.42], [0.19, 6.31, 17.59], [-2.14, 4.36, 18.13], [-1.18, 2.51, 18.66], [-3.86, 5.04, 18.99], [-2.9, 1.83, 19.52], [-0.2, 3.78, 20.06], [-0.21, 1.25, 20.23], [-2.87, 4.34, 20.76], [-3.87, 2.52, 21.28], [-1.17, 5.05, 21.62], [-2.18, 1.8, 22.14], [-4.85, 3.79, 22.62], [0.17, 6.33, 22.89], [-2.15, 4.31, 23.37], [-1.16, 2.52, 23.94], [-3.84, 5.03, 24.21], [-2.79, 1.72, 24.83], [-0.12, 3.8, 25.2], [-0.13, 1.25, 25.72], [-2.79, 4.2, 26.03], [-3.84, 2.54, 26.56], [-1.19, 5.06, 26.81], [-2.3, 1.61, 27.6], [-5.1, 3.55, 27.72], [-6.58, 3.96, 53.26], [-8.92, 4.65, 52.08], [-7.23, 6.35, 50.18], [-6.55, 4.0, 48.24], [-8.89, 4.69, 47.14], [-8.89, 4.69, 44.36], [-6.55, 4.0, 43.27], [-7.22, 6.36, 41.35], [-8.91, 4.67, 39.43], [-6.57, 3.98, 38.34], [-6.57, 3.98, 35.56], [-8.91, 4.66, 34.46], [-7.22, 6.35, 32.57], [-6.56, 4.05, 30.5], [-8.96, 4.63, 29.74], [1.48, 5.98, 53.26], [-0.86, 6.67, 52.08], [-4.21, 3.31, 50.18], [1.52, 6.03, 48.24], [-0.83, 6.71, 47.14], [-0.82, 6.71, 44.36], [1.52, 6.03, 43.27], [-4.2, 3.32, 41.35], [-0.85, 6.69, 39.43], [1.5, 6.0, 38.34], [1.5, 6.0, 35.56], [-0.84, 6.69, 34.46], [-4.2, 3.36, 32.5], [1.55, 6.08, 30.69], [-0.73, 6.82, 29.41], [-2.55, 4.97, 53.26], [-4.89, 5.66, 52.08], [-3.2, 7.36, 50.18], [-2.52, 5.01, 48.24], [-4.86, 5.7, 47.14], [-4.86, 5.7, 44.36], [-2.51, 5.02, 43.27], [-3.19, 7.37, 41.35], [-4.88, 5.68, 39.43], [-2.54, 4.99, 38.34], [-2.53, 4.99, 35.56], [-4.88, 5.67, 34.46], [-3.15, 7.34, 32.53], [-2.47, 4.98, 30.44], [-4.81, 5.94, 29.37], [-5.57, 8.01, 53.26], [2.17, 3.64, 52.08], [3.85, 5.34, 50.18], [-5.54, 8.05, 48.24], [2.2, 3.68, 47.14], [2.2, 3.68, 44.36], [-5.54, 8.05, 43.27], [3.86, 5.34, 41.35], [2.18, 3.65, 39.43], [-5.56, 8.03, 38.34], [-5.56, 8.02, 35.56], [2.18, 3.65, 34.46], [3.86, 5.36, 32.6], [-5.53, 8.05, 30.89], [2.36, 3.74, 29.43], [0.47, 1.93, 53.26], [-1.87, 2.63, 52.08], [-0.18, 4.33, 50.18], [0.51, 1.98, 48.24], [-1.83, 2.66, 47.14], [-1.83, 2.67, 44.36], [0.51, 1.98, 43.27], [-0.17, 4.33, 41.35], [-1.85, 2.64, 39.43], [0.49, 1.96, 38.34], [0.49, 1.95, 35.56], [-1.85, 2.64, 34.46], [-0.15, 4.34, 32.5], [0.58, 1.97, 30.54], [-1.72, 2.62, 29.54]], "largest_force_eV_per_A": 0.054}, "notes_on_the_results": {"warnings": ["HfZrO₄'s bare levels, and so the dipole, are those of its partly filled plane, and may be far from a real surface's. So may the line-up, where the crystals hardly bond.", "Alone, the slab of SrIn₂P₂ has states deep in its gap, as a face that isn't fully reconstructed does. Its bare levels, the dipole and the work may therefore be far from a real surface's, and so may the line-up where the crystals hardly bond.", "The joined cell has next to no gap in r²SCAN, so the offsets depend on how the states there are filled."]}, "run_times": ["structure search with the learned potential PET-MAD and D3 (219 atoms): 424 s on 16 vCPUs (AMD EPYC).", "r²SCAN+rVV10 potentials and edges of a bulk crystal in our DFT code, 2 runs (10 to 12 atoms): 7 to 9 s each on 16 vCPUs (AMD EPYC, Intel Xeon).", "HSE06 band edges of a bulk crystal in our DFT code, 2 runs (10 to 12 atoms): 7 to 15 s each on 16 vCPUs (AMD EPYC, Intel Xeon).", "r²SCAN+rVV10 relaxation of a slab in our DFT code, 6 runs (75 to 219 atoms): 177 to 3,975 s each on 16 vCPUs (AMD EPYC).", "r²SCAN+rVV10 single point of a slab in our DFT code, 5 runs (75 to 219 atoms): 106 to 591 s each on 16 vCPUs (AMD EPYC, Intel Xeon)."]}